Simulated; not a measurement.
{"formula": "Gd2(CO3)3", "space_group": "I2_13", "property": "magnetic ground state among collinear orders", "method": {"name": "r²SCAN", "program": "dft", "known_error": "On compounds whose moments are Gd's in our tests, it told rightly whether a magnet has a net moment or is an antiferromagnet in 74 of 88, and gave a net moment to 14 of the 68 antiferromagnets. Its competing phases and elements may have used any of our builds. Put on one zero, their energies agreed within 0.13 meV per atom in nine of ten, but about one magnetic run in fifty ended in another state."}, "notes": ["The moments are spins alone, and a site's is that within a sphere whose radius is about 0.4 of its atom's shortest bond.", "The gap in r²SCAN is typically 20 to 30% too narrow, by our tests."], "caution": "Some of these results are doubtful; see the notes after them.", "values": {"magnetic_order": "ferromagnetic", "kind_of_order_is_decided_in_this_method": false, "net_moment_μB_per_formula_unit": 14.0, "magnetisation_T": 0.83, "site_moments_μB": {"Gd": 6.9}, "list_of_orders": [{"order": "parallel spins", "energy_meV_per_magnetic_atom": 0}, {"order": "spins opposed in 1/6 of the Gd–Gd pairs at 4.14 Å and half at 5.14 Å", "energy_meV_per_magnetic_atom": 0.0}, {"order": "spins opposed in 1/3 of the Gd–Gd pairs at 4.14 Å and 1/3 at 5.14 Å", "energy_meV_per_magnetic_atom": 0.1}, {"order": "spins opposed in half of the Gd–Gd pairs at 4.14 Å and 5/6 at 5.14 Å", "energy_meV_per_magnetic_atom": 0.1}, {"order": "spins opposed in all of the Gd–Gd pairs at 4.14 Å and all at 5.14 Å", "energy_meV_per_magnetic_atom": 0.3}]}, "structure": {"cell": {"a": 9.224}, "sites": [["Gd", "8a", 0.0272, 0.0272, 0.0272], ["C", "12b", 0.335, 0, 0.25], ["O", "12b", 0.4744, 0, 0.25], ["O", "24c", -0.0046, 0.129, 0.2681]], "relaxed_in": "r²SCAN", "starting_structure": "a guess, made by putting other elements into another crystal's structure, and relaxing or resizing it with learned potentials"}, "ground_state": {"method": "r²SCAN", "program": "dft", "energy_above_hull_meV_per_atom": 0}, "notes_on_the_results": {"notes": ["By their coarse meshes of k-points, the list's energies can be several meV off.", "The lowest orders that were compared lie within 1 meV per magnetic atom of each other, so in this method the crystal would order only below about 10 K, if at all, unless other pairs of spins couple more strongly.", "The magnetic order is undecided, since the lowest states are too close to rank with confidence. One of them has a net moment of 7.0 μB per formula unit, and the values are for another. The pairs that O bridges at over 140° are Gd–O–Gd at 5.14 Å (179°).", "This is the lowest state found from nine collinear starts. The list's distances and energies, per Gd, are from rougher runs with fewer k-points, on the structure relaxed from parallel spins. The list leaves out further states, from +0.1 up."]}}